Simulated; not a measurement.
{"material": "R-3m CdCN₂(01-12) on Fm-3m PbSe(110)", "family": "junctions of semiconductors and insulators", "design": {"substrate": "PbSe", "film": "CdCN2", "fit": 1}, "method": "One abrupt interface between two stoichiometric slabs in vacuum, at 0 K, with the film strained to the substrate. Indices are on the axes of each space group's standard setting. Each crystal was relaxed beforehand in r²SCAN+rVV10 in VASP. The learned potential PET-MAD ranked its faces and endings, and with D3 chose the arrangement, and but for magnetic metals and some other magnets set the film's thinning and inner displacements and each slab's far face, which DFT holds as they are. r²SCAN+rVV10 in our DFT code (PAW, 480 eV, dipole correction) relaxed up to 6 Å on each side of the interface, and the same atoms of each slab alone, for up to three pairs of endings. The values are those of the pair with the highest work of separation less the cost of its two cuts, which is the potential's less what the bare slabs gain in DFT. Band edges are those of the unstrained bulk crystals in HSE06, plus any spin–orbit shift, lined up by the atoms' potentials in each slab's middle, and followed to the interface along any field there. The spin–orbit shifts of PbSe are HSE06's own, on that build. They're how far the whole zone's edges move, against the mean potential, when the coupling is turned on. The spin–orbit shifts of CdCN₂ are from r²SCAN in VASP.", "check_against_measurements": {"summary": "The valence offsets were compared with published measurements on 103 pairs, whatever face was measured, and the conduction offsets on 40, many of them derived from measured gaps. They were 0.91 and 0.93 eV off (root mean square). Half of the valence offsets were within 0.38 eV, but 19 missed by over 1 eV, and the worst by 3.9 eV. Sorted afterwards, those with a face that is said to be made neutral by a partly filled plane, or with a warning of a field, did no better than predicting no change, and those with a gap of over 6 eV were about 1.2 eV off. The work and the dipole are unchecked. About a fifth of the library was added after this comparison: most of its magnets, ordered alloys and semimetals, every crystal of over 24 atoms, and those with Pr, Nd or a noble gas.", "properties": {"valence offset": {"bar": "missed, with a mean error in a change of 0.92 eV, against a bar of 0.35 and 1.76 for predicting no change", "least_change_taken_as_resolved": "0.95 eV"}, "conduction offset": {"bar": "missed, with a mean error in a change of 0.70 eV, against a bar of 0.35 and 1.42 for predicting no change", "least_change_taken_as_resolved": "0.95 eV"}}}, "known_limit": "Our DFT code often warns that a k-mesh, which is shifted off Γ, lacks the crystal's symmetry. For 107 bulk crystals with that warning, the HSE06 gaps were within 0.1 eV of VASP's. Its effect on the slabs is untested.", "warnings": ["Nothing tests how far the two crystals would react in time, or whether this interface could be grown. Other faces, endings or oxygen contents can give very different values."], "caution": "Some of these results are doubtful; see the notes after them.", "substrate": {"formula": "PbSe", "space_group": "Fm-3m", "lattice_lengths_A": [6.145, 6.145, 6.145], "face": "(110)", "cells_in_the_ending": 1, "outer_planes_before_relaxing": "PbSe, PbSe at 2.2 Å", "on_the_relaxed_bare_face": "each element's outermost atom lies at a depth of 0.0 Å for Se and 0.1 Å for Pb", "hse06_gap_eV": 0.15, "r2scan_rvv10_gap_without_spin_orbit_coupling_eV": 0.57, "spin_orbit_coupling_included": true, "bare_ionisation_energy_eV": 4.69, "bare_electron_affinity_eV": 4.54}, "film": {"formula": "CdCN2", "space_group": "R-3m", "lattice_lengths_A": [3.533, 3.533, 14.586], "face": "(01-12)", "cells_in_the_ending": 1, "outer_planes_before_relaxing": "N, CdC at 0.5 Å, N at 1.0 Å, N at 2.8 Å", "on_the_relaxed_bare_face": "each element's outermost atom lies at a depth of 0.0 Å for N, 0.5 Å for C and 0.6 Å for Cd", "note": "The lattice lengths are the unstrained crystal's, and the bare levels the strained film's.", "hse06_gap_eV": 3.6, "r2scan_rvv10_gap_without_spin_orbit_coupling_eV": 2.73, "spin_orbit_coupling_included": true, "bare_ionisation_energy_eV": 5.88, "bare_electron_affinity_eV": 2.28}, "fit": "3 cells of CdCN₂(01-12) on 2 of PbSe(110), with [20-2-1] along [001], in 53.4 Å² and 128 atoms; the film is strained by +0.4% and −4.8% in the plane and +3.6% along its normal", "values": {"valence_offset_eV": -1.12, "conduction_offset_eV": 2.33, "work_of_separation_J_per_m2": 0.49, "shortest_distance_across_A": 2.75, "interface_dipole_eV": 0.07, "alignment": "straddling (type I), with the lower conduction edge in PbSe and the higher valence edge in PbSe"}, "standard_errors": {}, "definitions": {"valence_offset_eV": "The film's valence edge less the substrate's.", "conduction_offset_eV": "The film's conduction edge less the substrate's.", "work_of_separation_J_per_m2": "The energy to part the interface into two relaxed slabs, with the film still strained.", "shortest_distance_across_A": "The shortest distance between an atom of the substrate and one of the film.", "interface_dipole_eV": "How far joining raises the film's levels against the substrate's, from where a common vacuum level puts them."}, "search": ["the learned potential PET-MAD, with D3's dispersion, relaxed 32 placings, and has a work of separation of 0.45 J/m² for this one", "PbSe ends, before relaxing and in one cell of its face, in PbSe, PbSe at 2.2 Å", "CdCN₂ ends, before relaxing and in one cell of its face, in N, CdC at 0.5 Å, N at 1.0 Å, N at 2.8 Å"], "other_endings": [], "bonding": "shortest distance across 2.75 Å (N–Pb, the film's atom first); contacts within 1.17 times their covalent radii and 0.7 Å of both atoms' shortest: Cd–Se 1.9 per nm² at 2.75 Å", "structure": {"cell_A": [[0.0, 6.145, 0.0], [-8.69, 0.0, 0.0], [0.0, 0.0, 56.0]], "symbols": "Pb Se Pb Se Pb Se Pb Se Pb Se Pb Se Pb Se Pb Se Pb Se Pb Se Pb Se Pb Se Pb Se Pb Se Pb Se Pb Se Pb Se Pb Se Pb Se Pb Se Pb Se Pb Se N Cd C N N Cd C N N Cd C N N Cd C N N Cd C N N Cd C N N Cd C N N Cd C N N Cd C N N Cd C N N Cd C N N Cd C N N Cd C N N Cd C N N Cd C N N Cd C N N Cd C N N Cd C N N Cd C N N Cd C N N Cd C N", "substrate_atoms": 44, "positions_from_the_learned_potential_A": [[-4.34, 0.2, 6.75], [-4.35, 2.99, 6.71], [-2.18, 3.08, 8.65], [-2.17, 6.14, 8.68], [-4.34, 0.03, 11.06], [-4.34, 3.04, 11.06], [-2.17, 3.07, 13.14], [-2.17, 0.0, 13.14], [-4.35, 0.0, 15.31], [-4.35, 3.07, 15.31], [-2.17, 3.07, 17.49], [-2.17, 0.0, 17.49], [-4.35, 0.0, 19.66], [-4.35, 3.07, 19.66], [-2.17, 3.07, 21.83], [-2.17, 0.0, 21.83], [-4.32, 0.07, 23.98], [-4.33, 3.05, 23.89], [-2.16, 3.09, 26.29], [-2.15, 0.02, 26.18], [-4.37, 5.85, 28.27], [-4.39, 3.0, 28.31], [-8.69, 0.2, 6.75], [-0.0, 2.99, 6.71], [-6.52, 3.08, 8.65], [-6.52, 6.14, 8.68], [-8.69, 0.03, 11.06], [-8.69, 3.04, 11.06], [-6.52, 3.07, 13.14], [-6.52, 0.0, 13.14], [0.0, 0.0, 15.31], [0.0, 3.07, 15.31], [-6.52, 3.07, 17.49], [-6.52, 0.0, 17.49], [0.0, 0.0, 19.66], [0.0, 3.07, 19.66], [-6.52, 3.07, 21.83], [-6.52, 0.0, 21.83], [-0.03, 6.11, 23.99], [-0.01, 3.07, 23.93], [-6.54, 3.08, 26.28], [-6.54, 0.01, 26.34], [-8.68, 0.38, 28.29], [-8.66, 3.17, 28.19], [-1.47, 4.06, 49.29], [-7.96, 4.1, 48.72], [-2.11, 3.15, 48.81], [-8.56, 0.18, 48.32], [-2.35, 5.89, 46.41], [-0.08, 6.03, 45.92], [-0.08, 2.95, 45.86], [-0.71, 2.05, 45.32], [-0.37, 5.66, 43.57], [-0.97, 1.68, 43.0], [-0.97, 4.75, 43.01], [-1.56, 3.84, 42.44], [-4.06, 3.5, 40.65], [-1.76, 3.62, 40.08], [-7.56, 4.64, 40.08], [-8.16, 3.73, 39.51], [-1.97, 3.4, 37.73], [-8.36, 3.52, 37.16], [-2.56, 2.49, 37.16], [-0.26, 5.68, 36.59], [-2.84, 5.18, 34.8], [-0.56, 5.31, 34.29], [-0.52, 2.26, 34.31], [-1.17, 1.35, 33.8], [-0.78, 5.05, 31.85], [-1.34, 1.1, 31.55], [-1.42, 4.09, 31.41], [-2.04, 3.14, 30.97], [-4.36, 6.11, 49.29], [-2.16, 0.01, 48.72], [-5.01, 5.2, 48.81], [-2.77, 2.22, 48.32], [-5.25, 1.79, 46.41], [-2.97, 1.93, 45.92], [-2.98, 5.0, 45.86], [-3.61, 4.1, 45.32], [-3.27, 1.56, 43.57], [-3.86, 3.72, 43.0], [-3.86, 0.65, 43.01], [-4.46, 5.89, 42.44], [-6.96, 5.55, 40.65], [-4.66, 5.67, 40.08], [-1.77, 0.55, 40.08], [-2.36, 5.78, 39.51], [-4.86, 5.45, 37.73], [-2.56, 5.56, 37.16], [-5.46, 4.54, 37.16], [-3.16, 1.58, 36.59], [-5.72, 1.1, 34.82], [-3.45, 1.26, 34.28], [-3.46, 4.31, 34.21], [-4.09, 3.43, 33.61], [-3.67, 0.88, 31.9], [-4.3, 3.1, 31.2], [-4.36, 0.02, 31.38], [-5.02, 5.31, 30.78], [-7.26, 2.02, 49.29], [-5.06, 2.06, 48.72], [-7.9, 1.1, 48.81], [-5.66, 4.27, 48.32], [-8.14, 3.84, 46.41], [-5.87, 3.98, 45.92], [-5.88, 0.9, 45.86], [-6.51, 0.0, 45.32], [-6.16, 3.61, 43.57], [-6.76, 5.77, 43.0], [-6.76, 2.7, 43.01], [-7.36, 1.79, 42.44], [-1.17, 1.45, 40.65], [-7.56, 1.57, 40.08], [-4.66, 2.6, 40.08], [-5.26, 1.69, 39.51], [-7.76, 1.35, 37.73], [-5.46, 1.47, 37.16], [-8.36, 0.44, 37.16], [-6.06, 3.63, 36.59], [-8.56, 3.16, 34.82], [-6.3, 3.28, 34.26], [-6.34, 0.2, 34.27], [-6.96, 5.45, 33.73], [-6.57, 2.89, 31.74], [-7.2, 5.08, 31.47], [-7.2, 1.97, 31.23], [-7.83, 1.03, 30.75]], "relaxed_positions_A": [[-4.34, 0.2, 6.75], [-4.35, 2.99, 6.71], [-2.18, 3.08, 8.65], [-2.17, 6.14, 8.68], [-4.34, 0.03, 11.06], [-4.34, 3.04, 11.06], [-2.17, 3.07, 13.14], [-2.17, 0.0, 13.14], [-4.35, 0.0, 15.31], [-4.35, 3.07, 15.31], [-2.17, 3.07, 17.49], [-2.17, 0.0, 17.49], [-4.35, 0.0, 19.66], [-4.35, 3.07, 19.66], [-2.17, 3.07, 21.83], [-2.17, 0.0, 21.83], [-4.32, 0.09, 23.94], [-4.34, 3.06, 23.93], [-2.15, 3.13, 26.3], [-2.14, 0.04, 26.15], [-4.35, 6.05, 28.19], [-4.41, 2.78, 28.39], [-8.69, 0.2, 6.75], [-0.0, 2.99, 6.71], [-6.52, 3.08, 8.65], [-6.52, 6.14, 8.68], [-8.69, 0.03, 11.06], [-8.69, 3.04, 11.06], [-6.52, 3.07, 13.14], [-6.52, 0.0, 13.14], [0.0, 0.0, 15.31], [0.0, 3.07, 15.31], [-6.52, 3.07, 17.49], [-6.52, 0.0, 17.49], [0.0, 0.0, 19.66], [0.0, 3.07, 19.66], [-6.52, 3.07, 21.83], [-6.52, 0.0, 21.83], [-0.03, 6.16, 23.94], [-0.01, 3.04, 24.0], [-6.55, 3.12, 26.28], [-6.55, 0.02, 26.3], [-8.68, 0.39, 28.23], [-8.66, 3.22, 28.23], [-1.44, 4.1, 49.24], [-7.93, 4.14, 48.68], [-2.09, 3.19, 48.76], [-8.54, 0.21, 48.27], [-2.33, 5.93, 46.36], [-0.05, 6.06, 45.87], [-0.06, 2.98, 45.82], [-0.69, 2.09, 45.27], [-0.35, 5.69, 43.53], [-0.94, 1.71, 42.96], [-0.95, 4.78, 42.96], [-1.54, 3.87, 42.39], [-4.04, 3.54, 40.6], [-1.74, 3.65, 40.03], [-7.54, 4.68, 40.03], [-8.13, 3.77, 39.47], [-1.94, 3.43, 37.68], [-8.33, 3.55, 37.11], [-2.54, 2.52, 37.11], [-0.24, 5.71, 36.54], [-2.83, 5.17, 34.79], [-0.56, 5.32, 34.24], [-0.52, 2.26, 34.28], [-1.17, 1.36, 33.74], [-0.79, 5.03, 31.86], [-1.38, 1.06, 31.48], [-1.43, 4.06, 31.42], [-2.04, 3.12, 30.98], [-4.34, 6.15, 49.24], [-2.14, 0.04, 48.68], [-4.99, 5.24, 48.76], [-2.75, 2.26, 48.27], [-5.22, 1.83, 46.36], [-2.95, 1.97, 45.87], [-2.96, 5.03, 45.82], [-3.59, 4.13, 45.27], [-3.24, 1.59, 43.53], [-3.84, 3.76, 42.96], [-3.84, 0.69, 42.96], [-4.44, 5.92, 42.39], [-6.94, 5.58, 40.6], [-4.64, 5.7, 40.03], [-1.74, 0.58, 40.03], [-2.34, 5.82, 39.47], [-4.84, 5.48, 37.68], [-2.54, 5.6, 37.11], [-5.44, 4.57, 37.11], [-3.14, 1.62, 36.54], [-5.72, 1.1, 34.8], [-3.46, 1.25, 34.21], [-3.46, 4.31, 34.18], [-4.08, 3.44, 33.57], [-3.68, 0.85, 31.91], [-4.33, 3.08, 31.13], [-4.38, -0.0, 31.36], [-5.06, 5.32, 30.74], [-7.24, 2.05, 49.24], [-5.04, 2.09, 48.68], [-7.88, 1.14, 48.76], [-5.64, 4.31, 48.27], [-8.12, 3.88, 46.36], [-5.85, 4.02, 45.87], [-5.85, 0.93, 45.82], [-6.49, 0.04, 45.27], [-6.14, 3.64, 43.53], [-6.74, 5.81, 42.96], [-6.74, 2.73, 42.96], [-7.34, 1.83, 42.39], [-1.15, 1.49, 40.6], [-7.54, 1.61, 40.03], [-4.64, 2.63, 40.03], [-5.24, 1.72, 39.47], [-7.74, 1.38, 37.68], [-5.44, 1.5, 37.11], [-8.34, 0.48, 37.11], [-6.03, 3.66, 36.54], [-8.57, 3.16, 34.81], [-6.31, 3.27, 34.19], [-6.34, 0.2, 34.23], [-6.96, 5.46, 33.67], [-6.6, 2.89, 31.8], [-7.22, 5.06, 31.38], [-7.22, 1.96, 31.28], [-7.84, 1.03, 30.77]], "largest_force_eV_per_A": 0.152}, "notes_on_the_results": {"warnings": ["Spin–orbit coupling may close or invert PbSe's gap, so its edges may be out by a few tenths of an eV.", "The comparison with measurements had no search of the whole zone, and took every spin–orbit shift from r²SCAN, so it doesn't test how the edges of PbSe are found here."]}, "run_times": ["structure search with the learned potential PET-MAD and D3 (128 atoms): 418 s on 16 vCPUs (AMD EPYC).", "r²SCAN+rVV10 potentials and edges of a bulk crystal in our DFT code, 2 runs (2 to 4 atoms): 4 s each on 16 vCPUs (AMD EPYC).", "HSE06 band edges of a bulk crystal in our DFT code, 2 runs (2 to 4 atoms): 6 s each on 16 vCPUs (AMD EPYC).", "r²SCAN+rVV10 relaxation of a slab in our DFT code, 3 runs (44 to 128 atoms): 53 to 902 s each on 16 vCPUs (AMD EPYC, Intel Xeon).", "r²SCAN+rVV10 single point of a slab in our DFT code, 3 runs (44 to 128 atoms): 44 to 290 s each on 16 vCPUs (AMD EPYC, Intel Xeon).", "HSE06 band edges of PbSe, at listed points and over the zone, in our DFT code (2 atoms): 9 s on 16 vCPUs (Intel Xeon).", "HSE06 band edges of PbSe over the zone, without and with spin–orbit coupling, each started from r²SCAN, in our DFT code (2 atoms): 41 s on 16 vCPUs (Intel Xeon).", "HSE06 band edges of CdCN₂, at listed points and over the zone, in our DFT code (4 atoms): 9 s on 16 vCPUs (AMD EPYC)."]}